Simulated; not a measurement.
{"formula": "Cm3SiS6Cl", "space_group": "P2_1", "property": "Bader charges", "method": {"name": "r²SCAN, with Bader's analysis of the density", "program": "our DFT code", "known_error": "In our tests on over 100 crystals, our DFT code's and VASP's mean charges of an element differed by 0.01 e in the median, and by about 0.3 e at most, in perchlorates, where our DFT code's match a calculation with all the electrons."}, "notes": ["Sites are numbered by element in the order of the structure's list, and are given only where an element's atoms differ by 0.05 e or more.", "A Bader charge is not an oxidation state: in a salt it's usually smaller, and in an alloy it also counts how the atoms share the space.", "Our own script averages the atoms' charges, and gives any maximum of the density on a bond between two like atoms of a non-metal or metalloid to those atoms.", "The values leave out spin–orbit coupling.", "The remaining notes are on the crystal's structure and ground state.", "Nearly all the compounds of Cm from which the hull is built are copies of like elements' compounds, so a missing competing phase is likelier than usual.", "The gap in r²SCAN is typically 20 to 30% too narrow, by our tests.", "r²SCAN can choose the wrong magnetic order, or give one to a crystal that really has none."], "caution": "The crystal's structure or ground state is in some doubt; see the notes after the results.", "structure": {"cell": {"a": 9.877, "b": 5.732, "c": 9.967, "beta": 118.35}, "sites": [["Cm", "2a", 0.138, 0, 0.3632], ["Cm", "2a", 0.2248, 0.998, 0.8751], ["Cm", "2a", 0.3537, 0.5024, 0.2345], ["Si", "2a", 0.338, 0.5852, 0.6709], ["S", "2a", 0.0924, 0.4739, 0.2613], ["S", "2a", 0.1146, 0.7285, 0.5954], ["S", "2a", 0.2558, 0.9703, 0.1629], ["S", "2a", 0.3335, 0.219, 0.6697], ["S", "2a", 0.4197, 0.7332, 0.5256], ["S", "2a", 0.4745, 0.7313, 0.8931], ["Cl", "2a", 0.1554, 0.4701, 0.912]], "relaxed_in": "r²SCAN", "starting_structure": "a guess, made by putting other elements into another crystal's structure, with its cell estimated from like compounds, by learned potentials and a fit to DFT's volumes"}, "values": {"mean_charges_e": {"Cm": 1.91, "Si": 2.71, "S": -1.28, "Cl": -0.75}, "charges_of_unlike_sites_e": {"S1": -1.2, "S2": -1.32, "S3": -1.2, "S4": -1.36, "S5": -1.31, "S6": -1.32}, "mean_basin_volumes_Å3": {"Cm": 19.3, "Si": 5.4, "S": 26.6, "Cl": 25.5}}, "ground_state": {"method": "r²SCAN", "program": "our DFT code", "energy_above_hull_meV_per_atom": 19, "magnetic_order": "antiferromagnetic"}, "notes_on_the_results": {"notes": ["The remaining notes are on the crystal's structure and ground state.", "The crystal lies 19 meV per atom above another structure of this formula, one built by analogy with a form of Nd₃SiS₆Cl, in space group Pnma."]}, "run_times": {"this_property": ["Our DFT code, r²SCAN single point with Bader charges (22 atoms, 96 k-points, spin-polarised): 3.0 min on 16 vCPUs (Intel Xeon)."]}}